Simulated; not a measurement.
{"material": "P-3m1 SrZn₂As₂(10-11) on Fm-3m MgO(100)", "family": "junctions of semiconductors and insulators", "design": {"substrate": "MgO", "film": "SrZn2As2", "fit": 1}, "method": "One abrupt interface between two stoichiometric slabs in vacuum, at 0 K, with the film strained to the substrate. Indices are on the axes of each space group's standard setting. Each crystal was relaxed beforehand in r²SCAN+rVV10 in VASP. The learned potential PET-MAD ranked its faces and endings, and with D3 chose the arrangement, and but for magnetic metals and some other magnets set the film's thinning and inner displacements and each slab's far face, which DFT holds as they are. r²SCAN+rVV10 in our DFT code (PAW, 480 eV, dipole correction) relaxed up to 6 Å on each side of the interface, and the same atoms of each slab alone, for up to three pairs of endings. The values are those of the pair with the highest work of separation less the cost of its two cuts, which is the potential's less what the bare slabs gain in DFT. Band edges are those of the unstrained bulk crystals in HSE06, plus any spin–orbit shift from r²SCAN in VASP, lined up by the atoms' potentials in each slab's middle, and followed to the interface along any field there.", "check_against_measurements": {"summary": "The valence offsets were compared with published measurements on 103 pairs, whatever face was measured, and the conduction offsets on 40, many of them derived from measured gaps. They were 0.91 and 0.93 eV off (root mean square). Half of the valence offsets were within 0.38 eV, but 19 missed by over 1 eV, and the worst by 3.9 eV. Sorted afterwards, those with a face that is said to be made neutral by a partly filled plane, or with a warning of a field, did no better than predicting no change, and those with a gap of over 6 eV were about 1.2 eV off. The work and the dipole are unchecked. About a fifth of the library was added after this comparison: most of its magnets, ordered alloys and semimetals, every crystal of over 24 atoms, and those with Pr, Nd or a noble gas.", "properties": {"valence offset": {"bar": "missed, with a mean error in a change of 0.92 eV, against a bar of 0.35 and 1.76 for predicting no change", "least_change_taken_as_resolved": "0.95 eV"}, "conduction offset": {"bar": "missed, with a mean error in a change of 0.70 eV, against a bar of 0.35 and 1.42 for predicting no change", "least_change_taken_as_resolved": "0.95 eV"}}}, "known_limit": "Our DFT code often warns that a k-mesh, which is shifted off Γ, lacks the crystal's symmetry. For 107 bulk crystals with that warning, the HSE06 gaps were within 0.1 eV of VASP's. Its effect on the slabs is untested.", "warnings": ["Nothing tests how far the two crystals would react in time, or whether this interface could be grown. Other faces, endings or oxygen contents can give very different values."], "substrate": {"formula": "MgO", "space_group": "Fm-3m", "lattice_lengths_A": [4.185, 4.185, 4.185], "face": "(100)", "cells_in_the_ending": 1, "outer_planes_before_relaxing": "MgO, MgO at 2.1 Å", "on_the_relaxed_bare_face": "each element's outermost atom lies at a depth of 0.0 Å for O and 0.0 Å for Mg", "hse06_gap_eV": 6.69, "r2scan_rvv10_gap_without_spin_orbit_coupling_eV": 5.78, "spin_orbit_coupling_included": false, "bare_ionisation_energy_eV": 6.3, "bare_electron_affinity_eV": -0.39}, "film": {"formula": "SrZn2As2", "space_group": "P-3m1", "lattice_lengths_A": [4.202, 4.202, 7.247], "face": "(10-11)", "cells_in_the_ending": 1, "outer_planes_before_relaxing": "Zn, SrAs at 0.9 Å, As at 1.2 Å, Zn at 1.9 Å", "on_the_relaxed_bare_face": "each element's outermost atom lies at a depth of 0.0 Å for Zn, 0.1 Å for As and 0.3 Å for Sr", "note": "The lattice lengths are the unstrained crystal's, and the bare levels the strained film's.", "hse06_gap_eV": 1.09, "r2scan_rvv10_gap_without_spin_orbit_coupling_eV": 0.73, "spin_orbit_coupling_included": true, "bare_ionisation_energy_eV": 3.9, "bare_electron_affinity_eV": 2.81}, "fit": "2 cells of SrZn₂As₂(10-11) on 8 of MgO(100), with [1-210] along [001], in 70.0 Å² and 214 atoms; the film is strained by +3.2% and −0.4% in the plane and −0.5% along its normal", "values": {"valence_offset_eV": 3.18, "conduction_offset_eV": -2.43, "work_of_separation_J_per_m2": 0.49, "shortest_distance_across_A": 2.24, "interface_dipole_eV": 0.78, "alignment": "straddling (type I), with the lower conduction edge in SrZn₂As₂ and the higher valence edge in SrZn₂As₂"}, "standard_errors": {}, "definitions": {"valence_offset_eV": "The film's valence edge less the substrate's.", "conduction_offset_eV": "The film's conduction edge less the substrate's.", "work_of_separation_J_per_m2": "The energy to part the interface into two relaxed slabs, with the film still strained.", "shortest_distance_across_A": "The shortest distance between an atom of the substrate and one of the film.", "interface_dipole_eV": "How far joining raises the film's levels against the substrate's, from where a common vacuum level puts them."}, "search": ["the learned potential PET-MAD, with D3's dispersion, relaxed 32 placings, and has a work of separation of 0.55 J/m² for this one", "MgO ends, before relaxing and in one cell of its face, in MgO, MgO at 2.1 Å", "SrZn₂As₂ ends, before relaxing and in one cell of its face, in Zn, SrAs at 0.9 Å, As at 1.2 Å, Zn at 1.9 Å"], "other_endings": [], "bonding": "shortest distance across 2.24 Å (Zn–O, the film's atom first); contacts within 1.17 times their covalent radii and 0.7 Å of both atoms' shortest: Sr–O 1.4 per nm² at 2.79 Å, Sr–Mg 1.4 per nm² at 3.33 Å", "structure": {"cell_A": [[2.959, 2.959, 0.0], [-11.836, 11.836, 0.0], [0.0, 0.0, 53.76]], "symbols": "Mg O Mg O Mg O Mg O Mg O Mg O Mg O Mg O Mg O Mg O Mg O Mg O Mg O Mg O Mg O Mg O Mg O Mg O Mg O Mg O Mg O Mg O Mg O Mg O Mg O Mg O Mg O Mg O Mg O Mg O Mg O Mg O Mg O Mg O Mg O Mg O Mg O Mg O Mg O Mg O Mg O Mg O Mg O Mg O Mg O Mg O Mg O Mg O Mg O Mg O Mg O Mg O Mg O Mg O Mg O Mg O Mg O Mg O Mg O Mg O Mg O Mg O Mg O Mg O Mg O Mg O Mg O Mg O Mg O Mg O Mg O Mg O Zn As Sr As Zn Zn As Sr As Zn Zn As Sr As Zn Zn As Sr As Zn Zn As Sr As Zn Zn As Sr As Zn Zn As Sr As Zn Zn As Sr As Zn Zn As Sr As Zn Zn As Sr As Zn Zn As Sr As Zn Zn As Sr As Zn Zn As Sr As Zn Zn As Sr As Zn", "substrate_atoms": 144, "positions_from_the_learned_potential_A": [[-5.92, 11.84, 7.09], [-7.4, 10.36, 7.07], [-7.4, 10.36, 9.18], [-5.92, 11.84, 9.2], [-5.92, 11.84, 11.27], [-7.4, 10.36, 11.29], [-7.4, 10.36, 13.37], [-8.88, 11.84, 13.37], [-8.88, 8.88, 15.47], [-7.4, 10.36, 15.47], [-7.4, 10.36, 17.56], [-5.92, 8.88, 17.56], [-8.87, 8.87, 19.66], [-7.39, 10.35, 19.64], [-7.39, 10.35, 21.73], [-8.88, 8.88, 21.74], [-8.88, 8.88, 23.82], [-7.42, 10.39, 23.74], [-8.88, 11.84, 7.09], [-7.4, 13.32, 7.07], [-7.4, 13.32, 9.18], [-8.88, 11.84, 9.2], [-8.88, 11.84, 11.27], [-7.4, 13.32, 11.29], [-10.36, 10.36, 13.37], [2.96, 2.96, 13.37], [-8.88, 11.84, 15.47], [-10.36, 10.36, 15.47], [-7.4, 13.32, 17.56], [-5.92, 11.84, 17.56], [-8.88, 11.84, 19.65], [-10.35, 10.35, 19.64], [-10.36, 10.36, 21.71], [-8.88, 11.84, 21.74], [-8.89, 11.85, 23.83], [-10.34, 10.35, 24.08], [-2.96, 8.88, 7.09], [-4.44, 7.4, 7.07], [-4.44, 7.4, 9.18], [-2.96, 8.88, 9.2], [-2.96, 8.88, 11.27], [-4.44, 7.4, 11.29], [-4.44, 7.4, 13.37], [-5.92, 8.88, 13.37], [-5.92, 5.92, 15.47], [-4.44, 7.4, 15.47], [-4.44, 7.4, 17.56], [-2.96, 5.92, 17.56], [-5.92, 5.92, 19.67], [-4.44, 7.4, 19.65], [-4.44, 7.41, 21.79], [-5.92, 5.92, 21.76], [-5.88, 5.88, 24.07], [-4.42, 7.39, 23.87], [-5.92, 8.88, 7.09], [-4.44, 10.36, 7.07], [-4.44, 10.36, 9.18], [-5.92, 8.88, 9.2], [-5.92, 8.88, 11.27], [-4.44, 10.36, 11.29], [-7.4, 7.4, 13.37], [-8.88, 8.88, 13.37], [-5.92, 8.88, 15.47], [-7.4, 7.4, 15.47], [-4.44, 10.36, 17.56], [-5.92, 5.92, 17.56], [-5.91, 8.87, 19.67], [-7.4, 7.4, 19.66], [-7.38, 7.38, 21.78], [-5.91, 8.88, 21.77], [-5.93, 8.89, 23.91], [-7.41, 7.42, 23.98], [-0.0, 5.92, 7.09], [-1.48, 4.44, 7.07], [-1.48, 4.44, 9.18], [-0.0, 5.92, 9.2], [-0.0, 5.92, 11.27], [-1.48, 4.44, 11.29], [-1.48, 4.44, 13.37], [-2.96, 5.92, 13.37], [-2.96, 2.96, 15.47], [-1.48, 4.44, 15.47], [-1.48, 4.44, 17.56], [-0.0, 2.96, 17.56], [-2.96, 2.96, 19.66], [-1.48, 4.44, 19.63], [-1.47, 4.43, 21.75], [-2.96, 2.96, 21.73], [-2.93, 2.94, 23.95], [-1.48, 4.45, 23.84], [-2.96, 5.92, 7.09], [-1.48, 7.4, 7.07], [-1.48, 7.4, 9.18], [-2.96, 5.92, 9.2], [-2.96, 5.92, 11.27], [-1.48, 7.4, 11.29], [-1.48, 7.4, 13.37], [-2.96, 8.88, 13.37], [-2.96, 5.92, 15.47], [-1.48, 7.4, 15.47], [-1.48, 7.4, 17.56], [-0.0, 5.92, 17.56], [-2.96, 5.92, 19.66], [-4.44, 4.44, 19.64], [-4.44, 4.44, 21.75], [-2.96, 5.92, 21.72], [-2.95, 5.91, 23.72], [-4.42, 4.42, 23.87], [2.96, 2.96, 7.09], [1.48, 1.48, 7.07], [1.48, 1.48, 9.18], [2.96, 2.96, 9.2], [2.96, 2.96, 11.27], [1.48, 1.48, 11.29], [1.48, 1.48, 13.37], [0.0, 2.96, 13.37], [0.0, 0.0, 15.47], [1.48, 1.48, 15.47], [1.48, 1.48, 17.56], [-8.88, 11.84, 17.56], [-0.0, 0.0, 19.65], [-10.35, 13.31, 19.63], [1.48, 1.49, 21.73], [-11.81, 11.82, 21.72], [-0.02, 0.03, 23.86], [-10.35, 13.31, 23.76], [-0.0, 2.96, 7.09], [1.48, 4.44, 7.07], [1.48, 4.44, 9.18], [-0.0, 2.96, 9.2], [-0.0, 2.96, 11.27], [1.48, 4.44, 11.29], [-1.48, 1.48, 13.37], [-2.96, 2.96, 13.37], [-0.0, 2.96, 15.47], [-1.48, 1.48, 15.47], [-1.48, 1.48, 17.56], [-0.0, 0.0, 17.56], [-0.0, 2.97, 19.65], [-1.48, 1.48, 19.63], [-1.49, 1.49, 21.74], [0.0, 2.96, 21.71], [0.01, 2.95, 23.8], [-1.46, 1.46, 23.79], [-8.06, 8.06, 46.69], [-5.69, 8.65, 46.57], [-2.55, 8.47, 46.41], [-6.8, 12.72, 46.26], [-7.5, 10.46, 45.32], [-5.37, 8.32, 44.07], [-5.95, 5.95, 43.35], [-2.79, 5.75, 43.14], [-7.03, 9.97, 42.92], [-4.66, 10.56, 42.21], [-5.62, 5.64, 40.86], [-3.26, 6.24, 40.11], [-7.5, 10.46, 39.92], [-4.34, 10.25, 39.73], [-4.95, 7.89, 38.98], [-2.95, 5.93, 37.62], [-7.99, 10.97, 36.87], [-7.79, 7.79, 36.68], [-4.63, 7.58, 36.49], [-2.28, 8.18, 35.74], [-7.67, 10.66, 34.39], [-8.28, 8.3, 33.64], [-5.12, 8.08, 33.45], [-1.96, 7.86, 33.26], [-7.0, 12.91, 32.51], [-7.96, 7.98, 31.15], [-5.59, 8.56, 30.43], [-5.42, 5.43, 30.21], [-9.62, 9.62, 29.98], [-7.23, 10.2, 29.29], [-5.19, 8.16, 27.98], [-5.86, 5.87, 27.07], [-10.1, 10.11, 26.86], [-6.94, 9.91, 26.79], [-7.53, 7.54, 26.31], [-0.67, 3.63, 46.69], [-1.25, 1.25, 46.57], [-9.95, 12.91, 46.41], [-2.36, 5.32, 46.26], [-0.1, 6.02, 45.32], [2.03, 3.89, 44.07], [1.45, 1.52, 43.35], [-7.23, 13.15, 43.14], [0.37, 5.54, 42.92], [-0.22, 3.17, 42.21], [-10.06, 13.04, 40.86], [-10.66, 10.68, 40.11], [-3.06, 3.06, 39.92], [0.1, 2.85, 39.73], [2.45, 3.45, 38.98], [-10.34, 10.37, 37.62], [-3.55, 3.57, 36.87], [-0.39, 3.35, 36.68], [2.77, 3.14, 36.49], [-9.68, 12.62, 35.74], [-3.23, 3.26, 34.39], [-0.88, 3.86, 33.64], [-0.68, 0.68, 33.45], [-9.35, 12.3, 33.26], [-2.57, 5.51, 32.51], [-0.56, 3.55, 31.15], [-1.16, 1.18, 30.45], [-9.79, 12.76, 30.23], [-2.26, 5.22, 30.04], [-2.85, 2.86, 29.35], [-0.64, 0.65, 28.1], [-10.27, 13.24, 27.11], [-2.71, 5.67, 27.05], [-2.53, 2.54, 26.88], [-0.16, 3.13, 26.94]], "relaxed_positions_A": [[-5.92, 11.84, 7.09], [-7.4, 10.36, 7.07], [-7.4, 10.36, 9.18], [-5.92, 11.84, 9.2], [-5.92, 11.84, 11.27], [-7.4, 10.36, 11.29], [-7.4, 10.36, 13.37], [-8.88, 11.84, 13.37], [-8.88, 8.88, 15.47], [-7.4, 10.36, 15.47], [-7.4, 10.36, 17.56], [-5.92, 8.88, 17.56], [-8.87, 8.87, 19.65], [-7.39, 10.35, 19.66], [-7.39, 10.35, 21.75], [-8.88, 8.88, 21.76], [-8.88, 8.88, 23.83], [-7.42, 10.38, 23.77], [-8.88, 11.84, 7.09], [-7.4, 13.32, 7.07], [-7.4, 13.32, 9.18], [-8.88, 11.84, 9.2], [-8.88, 11.84, 11.27], [-7.4, 13.32, 11.29], [-10.36, 10.36, 13.37], [2.96, 2.96, 13.37], [-8.88, 11.84, 15.47], [-10.36, 10.36, 15.47], [-7.4, 13.32, 17.56], [-5.92, 11.84, 17.56], [-8.88, 11.84, 19.65], [-10.35, 10.35, 19.65], [-10.36, 10.36, 21.72], [-8.87, 11.83, 21.76], [-8.89, 11.85, 23.84], [-10.35, 10.35, 24.13], [-2.96, 8.88, 7.09], [-4.44, 7.4, 7.07], [-4.44, 7.4, 9.18], [-2.96, 8.88, 9.2], [-2.96, 8.88, 11.27], [-4.44, 7.4, 11.29], [-4.44, 7.4, 13.37], [-5.92, 8.88, 13.37], [-5.92, 5.92, 15.47], [-4.44, 7.4, 15.47], [-4.44, 7.4, 17.56], [-2.96, 5.92, 17.56], [-5.92, 5.92, 19.67], [-4.44, 7.4, 19.67], [-4.45, 7.41, 21.8], [-5.93, 5.93, 21.79], [-5.88, 5.88, 24.04], [-4.43, 7.39, 23.89], [-5.92, 8.88, 7.09], [-4.44, 10.36, 7.07], [-4.44, 10.36, 9.18], [-5.92, 8.88, 9.2], [-5.92, 8.88, 11.27], [-4.44, 10.36, 11.29], [-7.4, 7.4, 13.37], [-8.88, 8.88, 13.37], [-5.92, 8.88, 15.47], [-7.4, 7.4, 15.47], [-4.44, 10.36, 17.56], [-5.92, 5.92, 17.56], [-5.91, 8.87, 19.66], [-7.4, 7.4, 19.67], [-7.38, 7.38, 21.77], [-5.92, 8.88, 21.8], [-5.93, 8.89, 23.91], [-7.41, 7.41, 24.05], [-0.0, 5.92, 7.09], [-1.48, 4.44, 7.07], [-1.48, 4.44, 9.18], [-0.0, 5.92, 9.2], [-0.0, 5.92, 11.27], [-1.48, 4.44, 11.29], [-1.48, 4.44, 13.37], [-2.96, 5.92, 13.37], [-2.96, 2.96, 15.47], [-1.48, 4.44, 15.47], [-1.48, 4.44, 17.56], [0.0, 2.96, 17.56], [-2.96, 2.96, 19.66], [-1.48, 4.44, 19.65], [-1.47, 4.43, 21.76], [-2.96, 2.96, 21.76], [-2.94, 2.94, 23.94], [-1.49, 4.45, 23.88], [-2.96, 5.92, 7.09], [-1.48, 7.4, 7.07], [-1.48, 7.4, 9.18], [-2.96, 5.92, 9.2], [-2.96, 5.92, 11.27], [-1.48, 7.4, 11.29], [-1.48, 7.4, 13.37], [-2.96, 8.88, 13.37], [-2.96, 5.92, 15.47], [-1.48, 7.4, 15.47], [-1.48, 7.4, 17.56], [0.0, 5.92, 17.56], [-2.96, 5.92, 19.65], [-4.44, 4.44, 19.66], [-4.44, 4.44, 21.76], [-2.96, 5.92, 21.73], [-2.96, 5.92, 23.73], [-4.42, 4.42, 23.9], [2.96, 2.96, 7.09], [1.48, 1.48, 7.07], [1.48, 1.48, 9.18], [2.96, 2.96, 9.2], [2.96, 2.96, 11.27], [1.48, 1.48, 11.29], [1.48, 1.48, 13.37], [0.0, 2.96, 13.37], [0.0, 0.0, 15.47], [1.48, 1.48, 15.47], [1.48, 1.48, 17.56], [-8.88, 11.84, 17.56], [-0.0, 0.0, 19.65], [-10.35, 13.31, 19.65], [1.48, 1.48, 21.75], [-11.81, 11.81, 21.75], [-0.02, 0.02, 23.88], [-10.35, 13.31, 23.79], [-0.0, 2.96, 7.09], [1.48, 4.44, 7.07], [1.48, 4.44, 9.18], [-0.0, 2.96, 9.2], [-0.0, 2.96, 11.27], [1.48, 4.44, 11.29], [-1.48, 1.48, 13.37], [-2.96, 2.96, 13.37], [0.0, 2.96, 15.47], [-1.48, 1.48, 15.47], [-1.48, 1.48, 17.56], [0.0, 0.0, 17.56], [-0.0, 2.96, 19.65], [-1.48, 1.48, 19.65], [-1.48, 1.48, 21.76], [-0.0, 2.96, 21.73], [0.01, 2.95, 23.82], [-1.47, 1.47, 23.83], [-8.07, 8.07, 46.75], [-5.69, 8.65, 46.64], [-2.56, 8.48, 46.47], [-6.81, 12.73, 46.32], [-7.51, 10.46, 45.38], [-5.37, 8.33, 44.13], [-5.96, 5.96, 43.41], [-2.8, 5.76, 43.2], [-7.04, 9.98, 42.98], [-4.67, 10.57, 42.28], [-5.63, 5.65, 40.92], [-3.27, 6.25, 40.17], [-7.51, 10.47, 39.98], [-4.35, 10.25, 39.79], [-4.96, 7.9, 39.04], [-2.95, 5.94, 37.68], [-8.0, 10.98, 36.93], [-7.8, 7.8, 36.74], [-4.64, 7.58, 36.56], [-2.29, 8.19, 35.81], [-7.68, 10.66, 34.45], [-8.29, 8.3, 33.7], [-5.12, 8.09, 33.51], [-1.96, 7.87, 33.32], [-7.01, 12.91, 32.57], [-7.97, 7.99, 31.21], [-5.61, 8.58, 30.49], [-5.43, 5.44, 30.26], [-9.62, 9.63, 30.05], [-7.26, 10.22, 29.32], [-5.21, 8.17, 28.03], [-5.87, 5.88, 27.14], [-10.09, 10.09, 26.9], [-6.93, 9.89, 26.84], [-7.53, 7.53, 26.28], [-0.67, 3.63, 46.75], [-1.26, 1.26, 46.64], [-9.96, 12.92, 46.47], [-2.37, 5.33, 46.32], [-0.11, 6.02, 45.38], [2.02, 3.89, 44.13], [1.44, 1.52, 43.41], [-7.24, 13.15, 43.2], [0.36, 5.54, 42.98], [-0.23, 3.17, 42.28], [-10.06, 13.05, 40.92], [-10.67, 10.69, 40.17], [-3.07, 3.07, 39.98], [0.09, 2.86, 39.79], [2.44, 3.46, 39.04], [-10.35, 10.38, 37.68], [-3.56, 3.58, 36.93], [-0.4, 3.36, 36.74], [2.76, 3.14, 36.56], [-9.68, 12.63, 35.81], [-3.24, 3.27, 34.45], [-0.89, 3.87, 33.7], [-0.69, 0.69, 33.51], [-9.36, 12.31, 33.32], [-2.57, 5.52, 32.57], [-0.57, 3.55, 31.21], [-1.17, 1.19, 30.5], [-9.8, 12.77, 30.3], [-2.26, 5.23, 30.1], [-2.88, 2.89, 29.42], [-0.65, 0.65, 28.14], [-10.28, 13.25, 27.18], [-2.69, 5.66, 27.04], [-2.53, 2.53, 26.96], [-0.17, 3.14, 27.0]], "largest_force_eV_per_A": 0.014}, "run_times": ["structure search with the learned potential PET-MAD and D3 (214 atoms): 196 s on 16 vCPUs (AMD EPYC).", "r²SCAN+rVV10 potentials and edges of a bulk crystal in our DFT code, 2 runs (2 to 5 atoms): 5 to 6 s each on 16 vCPUs (AMD EPYC, Intel Xeon).", "HSE06 band edges of a bulk crystal in our DFT code, 2 runs (2 to 5 atoms): 4 to 7 s each on 16 vCPUs (AMD EPYC).", "r²SCAN+rVV10 relaxation of a slab in our DFT code, 3 runs (70 to 214 atoms): 99 to 1,191 s each on 16 vCPUs (AMD EPYC, Intel Xeon).", "r²SCAN+rVV10 single point of a slab in our DFT code, 3 runs (70 to 214 atoms): 104 to 583 s each on 16 vCPUs (AMD EPYC, Intel Xeon)."]}